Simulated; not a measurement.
{"series": "Wet etching by HF₂⁻, with 3 further water molecules: SiF₃ bound to an organic group", "what_changes": "the group that leaves", "about": "These values are gathered from the members' own records, and the series may have further members that aren't given here. A pair of members is compared in the methods that have both. The methods disagree on it if two put it in opposite orders, each by more than any stated margin, and it's otherwise too close to tell if one is within that margin. Signs are counted likewise. A percentage is null where the mean size is within the margin. Agreement between methods doesn't show that they're right.", "quantities": [{"quantity": "the free-energy barrier at 25 °C, in kJ/mol, as the largest rise from the separate reactants, their complex or an intermediate", "methods_and_checks": ["Each cluster is a free molecule, whose name gives the bond that breaks after a dash, or as atoms 1 and 2 of its SMILES, and one step's rate isn't a film's etch rate. The functionals' values are def2-TZVPD single points by PySCF 2.15.1, in SMD water unless another continuum is named, on B3LYP-D4's structures, which a learned potential proposed, and with B3LYP-D4's vibrations. Any CCSD(T) is Psi4 1.11's DLPNO, with MP2's correction to the basis limit and ωB97M-V's solvation. The separate reactants are the cluster alone, and the etchant with its waters, each at 1 mol/L but for water, which is pure. Every method's barrier is along the path whose top is the lowest found by ωB97M-V, though it may start from a minimum beside that path, and every method's highest free energy is on that same path, which needn't be the lowest by the other methods. These calculations missed their check against measurements. ωB97M-V's barriers are 13 kJ/mol (17%) off on average for molecules in water, and order 49 of 53 clearly different pairs rightly, but its differences are about as far off as the measured ones are large. Against films' etch rates it's 27 kJ/mol (30%) off for Si, Ge and their compounds, and 44 (54%) too low for metals' oxides. It orders only 24 of 35 clear pairs of films rightly, and wrongly makes nitride faster than silica in dilute HF, and Ge slower than Si in H₂O₂."], "members": [{"member": "SiF₃–CH₃", "note": "Associative.", "ωB97M-V": 116.9, "PBE0-D3(BJ)": 123.1, "r²SCAN-D4": 99.0, "LC-ωPBE-D3(BJ)": 127.3, "CCSD(T)": 132.7, "ωB97M-V in C-PCM": 117.6}, {"member": "SiF₃–C₂H₅", "note": "Associative.", "ωB97M-V": 119.8, "PBE0-D3(BJ)": 127.3, "r²SCAN-D4": 101.9, "LC-ωPBE-D3(BJ)": 130.8, "CCSD(T)": 135.9, "ωB97M-V in C-PCM": 121.1}, {"member": "SiF₃–CH=CH₂", "note": "Associative.", "ωB97M-V": 85.5, "PBE0-D3(BJ)": 87.7, "r²SCAN-D4": 65.8, "LC-ωPBE-D3(BJ)": 94.9, "CCSD(T)": 102.1, "ωB97M-V in C-PCM": 87.2}, {"member": "SiF₃–C₆H₅", "note": "Associative.", "ωB97M-V": 85.6, "PBE0-D3(BJ)": 88.9, "r²SCAN-D4": 68.6, "LC-ωPBE-D3(BJ)": 94.3, "ωB97M-V in C-PCM": 86.0}, {"member": "SiF₃–CH₂OH", "note": "Associative.", "ωB97M-V": 105.0, "PBE0-D3(BJ)": 112.5, "r²SCAN-D4": 94.7, "LC-ωPBE-D3(BJ)": 111.5, "CCSD(T)": 112.7, "ωB97M-V in C-PCM": 106.9}, {"member": "SiF₃–CH₂NH₂", "note": "Associative.", "ωB97M-V": 122.4, "PBE0-D3(BJ)": 117.1, "r²SCAN-D4": 108.6, "LC-ωPBE-D3(BJ)": 130.1, "CCSD(T)": 122.9, "ωB97M-V in C-PCM": 122.0}, {"member": "SiF₃–CH₂F", "note": "Associative.", "ωB97M-V": 95.4, "PBE0-D3(BJ)": 101.2, "r²SCAN-D4": 84.9, "LC-ωPBE-D3(BJ)": 101.6, "CCSD(T)": 105.1, "ωB97M-V in C-PCM": 96.7}, {"member": "SiF₃–CH₂Cl", "note": "Associative.", "ωB97M-V": 85.8, "PBE0-D3(BJ)": 92.0, "r²SCAN-D4": 75.4, "LC-ωPBE-D3(BJ)": 94.7, "CCSD(T)": 94.0, "ωB97M-V in C-PCM": 85.7}, {"member": "SiF₃–CF₃", "note": "Associative.", "ωB97M-V": 106.5, "PBE0-D3(BJ)": 110.6, "r²SCAN-D4": 103.8, "LC-ωPBE-D3(BJ)": 116.0, "ωB97M-V in C-PCM": 107.2}], "agreement": {"margin": 4.0, "all methods": {"on_each_member's_sign": {"agree": 9, "disagree": 0}, "on_each_pair's_order": {"agree": 26, "disagree": 4, "too_close_to_tell": 6}}, "PBE0-D3(BJ) against ωB97M-V": {"on_each_member's_sign": {"agree": 9, "disagree": 0}, "on_each_pair's_order": {"agree": 29, "disagree": 1, "too_close_to_tell": 6}, "mean_difference": 4.17, "mean_absolute_difference_as_percent_of_the_mean_size": 5.2, "mean_absolute_difference_in_changes_between_members_as_percent_of_their_mean_size": 23.2}, "r²SCAN-D4 against ωB97M-V": {"on_each_member's_sign": {"agree": 9, "disagree": 0}, "on_each_pair's_order": {"agree": 28, "disagree": 1, "too_close_to_tell": 7}, "mean_difference": -13.4, "mean_absolute_difference_as_percent_of_the_mean_size": 13.0, "mean_absolute_difference_in_changes_between_members_as_percent_of_their_mean_size": 34.7}, "LC-ωPBE-D3(BJ) against ωB97M-V": {"on_each_member's_sign": {"agree": 9, "disagree": 0}, "on_each_pair's_order": {"agree": 29, "disagree": 0, "too_close_to_tell": 7}, "mean_difference": 8.7, "mean_absolute_difference_as_percent_of_the_mean_size": 8.5, "mean_absolute_difference_in_changes_between_members_as_percent_of_their_mean_size": 10.9}, "ωB97M-V in C-PCM against ωB97M-V": {"on_each_member's_sign": {"agree": 9, "disagree": 0}, "on_each_pair's_order": {"agree": 30, "disagree": 0, "too_close_to_tell": 6}, "mean_difference": 0.833, "mean_absolute_difference_as_percent_of_the_mean_size": 0.9, "mean_absolute_difference_in_changes_between_members_as_percent_of_their_mean_size": 5.3}, "CCSD(T) against ωB97M-V": {"on_each_member's_sign": {"agree": 7, "disagree": 0}, "on_each_pair's_order": {"agree": 16, "disagree": 1, "too_close_to_tell": 4}, "mean_difference": 10.7, "mean_absolute_difference_as_percent_of_the_mean_size": 10.2, "mean_absolute_difference_in_changes_between_members_as_percent_of_their_mean_size": 36.3}}}, {"quantity": "the path's highest free energy above the separate reactants at 25 °C, in kJ/mol", "methods_and_checks": ["Each cluster is a free molecule, whose name gives the bond that breaks after a dash, or as atoms 1 and 2 of its SMILES, and one step's rate isn't a film's etch rate. The functionals' values are def2-TZVPD single points by PySCF 2.15.1, in SMD water unless another continuum is named, on B3LYP-D4's structures, which a learned potential proposed, and with B3LYP-D4's vibrations. Any CCSD(T) is Psi4 1.11's DLPNO, with MP2's correction to the basis limit and ωB97M-V's solvation. The separate reactants are the cluster alone, and the etchant with its waters, each at 1 mol/L but for water, which is pure. Every method's barrier is along the path whose top is the lowest found by ωB97M-V, though it may start from a minimum beside that path, and every method's highest free energy is on that same path, which needn't be the lowest by the other methods. These calculations missed their check against measurements. ωB97M-V's barriers are 13 kJ/mol (17%) off on average for molecules in water, and order 49 of 53 clearly different pairs rightly, but its differences are about as far off as the measured ones are large. Against films' etch rates it's 27 kJ/mol (30%) off for Si, Ge and their compounds, and 44 (54%) too low for metals' oxides. It orders only 24 of 35 clear pairs of films rightly, and wrongly makes nitride faster than silica in dilute HF, and Ge slower than Si in H₂O₂."], "members": [{"member": "SiF₃–CH₃", "ωB97M-V": 116.9, "PBE0-D3(BJ)": 123.1, "r²SCAN-D4": 99.0, "LC-ωPBE-D3(BJ)": 127.3, "CCSD(T)": 132.7, "ωB97M-V in C-PCM": 117.6}, {"member": "SiF₃–C₂H₅", "ωB97M-V": 119.8, "PBE0-D3(BJ)": 127.3, "r²SCAN-D4": 101.9, "LC-ωPBE-D3(BJ)": 130.8, "CCSD(T)": 135.9, "ωB97M-V in C-PCM": 121.1}, {"member": "SiF₃–CH=CH₂", "ωB97M-V": 85.5, "PBE0-D3(BJ)": 87.7, "r²SCAN-D4": 60.6, "LC-ωPBE-D3(BJ)": 94.9, "CCSD(T)": 102.1, "ωB97M-V in C-PCM": 87.2}, {"member": "SiF₃–C₆H₅", "ωB97M-V": 83.0, "PBE0-D3(BJ)": 88.9, "r²SCAN-D4": 60.4, "LC-ωPBE-D3(BJ)": 94.3, "ωB97M-V in C-PCM": 84.1}, {"member": "SiF₃–CH₂OH", "ωB97M-V": 92.9, "PBE0-D3(BJ)": 101.0, "r²SCAN-D4": 72.4, "LC-ωPBE-D3(BJ)": 106.0, "CCSD(T)": 108.1, "ωB97M-V in C-PCM": 91.4}, {"member": "SiF₃–CH₂NH₂", "ωB97M-V": 49.6, "PBE0-D3(BJ)": 58.2, "r²SCAN-D4": 31.7, "LC-ωPBE-D3(BJ)": 66.2, "CCSD(T)": 57.7, "ωB97M-V in C-PCM": 51.7}, {"member": "SiF₃–CH₂F", "ωB97M-V": 76.2, "PBE0-D3(BJ)": 84.9, "r²SCAN-D4": 58.1, "LC-ωPBE-D3(BJ)": 89.0, "CCSD(T)": 92.3, "ωB97M-V in C-PCM": 77.2}, {"member": "SiF₃–CH₂Cl", "ωB97M-V": 79.5, "PBE0-D3(BJ)": 87.7, "r²SCAN-D4": 62.0, "LC-ωPBE-D3(BJ)": 94.7, "CCSD(T)": 94.0, "ωB97M-V in C-PCM": 76.5}, {"member": "SiF₃–CF₃", "ωB97M-V": 38.5, "PBE0-D3(BJ)": 38.3, "r²SCAN-D4": 32.6, "LC-ωPBE-D3(BJ)": 41.8, "ωB97M-V in C-PCM": 37.7}], "agreement": {"margin": 4.0, "all methods": {"on_each_member's_sign": {"agree": 9, "disagree": 0}, "on_each_pair's_order": {"agree": 28, "disagree": 0, "too_close_to_tell": 8}}, "PBE0-D3(BJ) against ωB97M-V": {"on_each_member's_sign": {"agree": 9, "disagree": 0}, "on_each_pair's_order": {"agree": 29, "disagree": 0, "too_close_to_tell": 7}, "mean_difference": 6.13, "mean_absolute_difference_as_percent_of_the_mean_size": 7.5, "mean_absolute_difference_in_changes_between_members_as_percent_of_their_mean_size": 10.8}, "r²SCAN-D4 against ωB97M-V": {"on_each_member's_sign": {"agree": 9, "disagree": 0}, "on_each_pair's_order": {"agree": 28, "disagree": 0, "too_close_to_tell": 8}, "mean_difference": -18.1, "mean_absolute_difference_as_percent_of_the_mean_size": 22.0, "mean_absolute_difference_in_changes_between_members_as_percent_of_their_mean_size": 17.1}, "LC-ωPBE-D3(BJ) against ωB97M-V": {"on_each_member's_sign": {"agree": 9, "disagree": 0}, "on_each_pair's_order": {"agree": 31, "disagree": 0, "too_close_to_tell": 5}, "mean_difference": 11.5, "mean_absolute_difference_as_percent_of_the_mean_size": 13.9, "mean_absolute_difference_in_changes_between_members_as_percent_of_their_mean_size": 13.7}, "ωB97M-V in C-PCM against ωB97M-V": {"on_each_member's_sign": {"agree": 9, "disagree": 0}, "on_each_pair's_order": {"agree": 32, "disagree": 0, "too_close_to_tell": 4}, "mean_difference": 0.289, "mean_absolute_difference_as_percent_of_the_mean_size": 1.8, "mean_absolute_difference_in_changes_between_members_as_percent_of_their_mean_size": 6.1}, "CCSD(T) against ωB97M-V": {"on_each_member's_sign": {"agree": 7, "disagree": 0}, "on_each_pair's_order": {"agree": 19, "disagree": 0, "too_close_to_tell": 2}, "mean_difference": 14.6, "mean_absolute_difference_as_percent_of_the_mean_size": 16.5, "mean_absolute_difference_in_changes_between_members_as_percent_of_their_mean_size": 9.7}}}]}